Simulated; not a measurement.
{"series": "added X (1.4 per nm², or 1/8 for each (1×1) cell of the unreconstructed face), on bare TiN(100)", "what_changes": "the halogen X", "about": "These values are gathered from the members' own records, and the series may have further members that aren't given here. A pair of members is compared in the methods that have both. The methods disagree on it if two put it in opposite orders, each by more than any stated margin, and it's otherwise too close to tell if one is within that margin. Signs are counted likewise. A percentage is null where the mean size is within the margin. Agreement between methods doesn't show that they're right.", "quantities": [{"quantity": "the mean energy of 1/2 X₂(g) → X(surface), in eV", "methods_and_checks": ["r²SCAN+rVV10, on the lowest structures that a search on learned potentials and DFT's relaxations found. A mean or a change counts from the starting surface. RPBE and rev-vdW-DF2 are single points on the r²SCAN+rVV10 structures and lattice, and of those only rev-vdW-DF2 has dispersion. The cell keeps the untreated lattice, so a modified layer can be strained. Energies have no zero-point, thermal or spin–orbit terms, and none is a barrier. These values haven't been checked against measurements."], "members": [{"member": "F", "note": "The added atoms lie on the surface, and break none of its back bonds.", "r²SCAN+rVV10": -4.66, "RPBE": -4.14, "rev-vdW-DF2": -4.33}, {"member": "Cl", "note": "The added atoms lie on the surface, and break none of its back bonds.", "r²SCAN+rVV10": -2.85, "RPBE": -2.27, "rev-vdW-DF2": -2.51}, {"member": "Br", "note": "The added atoms lie on the surface, and break none of its back bonds.", "r²SCAN+rVV10": -2.54, "RPBE": -1.92, "rev-vdW-DF2": -2.2}, {"member": "I", "note": "The added atoms lie on the surface, and break none of its back bonds.", "r²SCAN+rVV10": -2.12, "RPBE": -1.49, "rev-vdW-DF2": -1.8}], "agreement": {"margin": 0.03, "all methods": {"on_each_member's_sign": {"agree": 4, "disagree": 0}, "on_each_pair's_order": {"agree": 6, "disagree": 0}}, "RPBE against r²SCAN+rVV10": {"on_each_member's_sign": {"agree": 4, "disagree": 0}, "on_each_pair's_order": {"agree": 6, "disagree": 0}, "mean_difference": 0.588, "mean_absolute_difference_as_percent_of_the_mean_size": 19.3, "mean_absolute_difference_in_changes_between_members_as_percent_of_their_mean_size": 4.7}, "rev-vdW-DF2 against r²SCAN+rVV10": {"on_each_member's_sign": {"agree": 4, "disagree": 0}, "on_each_pair's_order": {"agree": 6, "disagree": 0}, "mean_difference": 0.333, "mean_absolute_difference_as_percent_of_the_mean_size": 10.9, "mean_absolute_difference_in_changes_between_members_as_percent_of_their_mean_size": 0.9}}}, {"quantity": "the change of the work function, in eV", "methods_and_checks": ["r²SCAN+rVV10, on the lowest structures that a search on learned potentials and DFT's relaxations found. A mean or a change counts from the starting surface. RPBE and rev-vdW-DF2 are single points on the r²SCAN+rVV10 structures and lattice, and of those only rev-vdW-DF2 has dispersion. The cell keeps the untreated lattice, so a modified layer can be strained. Energies have no zero-point, thermal or spin–orbit terms, and none is a barrier. These values haven't been checked against measurements."], "members": [{"member": "F", "r²SCAN+rVV10": 0.88, "RPBE": 0.87, "rev-vdW-DF2": 0.81}, {"member": "Cl", "r²SCAN+rVV10": 1.42, "RPBE": 1.43, "rev-vdW-DF2": 1.31}, {"member": "Br", "r²SCAN+rVV10": 1.57, "RPBE": 1.57, "rev-vdW-DF2": 1.43}, {"member": "I", "r²SCAN+rVV10": 1.77, "RPBE": 1.77, "rev-vdW-DF2": 1.59}], "agreement": {"margin": 0.03, "all methods": {"on_each_member's_sign": {"agree": 4, "disagree": 0}, "on_each_pair's_order": {"agree": 6, "disagree": 0}}, "RPBE against r²SCAN+rVV10": {"on_each_member's_sign": {"agree": 4, "disagree": 0}, "on_each_pair's_order": {"agree": 6, "disagree": 0}, "mean_difference": 0.0, "mean_absolute_difference_as_percent_of_the_mean_size": 0.4, "mean_absolute_difference_in_changes_between_members_as_percent_of_their_mean_size": 2.1}, "rev-vdW-DF2 against r²SCAN+rVV10": {"on_each_member's_sign": {"agree": 4, "disagree": 0}, "on_each_pair's_order": {"agree": 6, "disagree": 0}, "mean_difference": -0.125, "mean_absolute_difference_as_percent_of_the_mean_size": 8.9, "mean_absolute_difference_in_changes_between_members_as_percent_of_their_mean_size": 12.8}}}, {"quantity": "the energy to take off TiX(g), in eV", "methods_and_checks": ["r²SCAN+rVV10. Each value is one local removal from the lowest structure that a search found, with ligands from within 5 Å. What stays behind was only relaxed, so a value is an upper bound, and can jump by several eV between members with the atom that was within reach and how well its hole heals. All the methods share those structures, so their agreement doesn't make such a jump a trend in etching. None has been checked against a measurement. RPBE and rev-vdW-DF2 are single points on the r²SCAN+rVV10 structures and lattice, and of those only rev-vdW-DF2 has dispersion. The cell keeps the untreated lattice, so a modified layer can be strained. Energies have no zero-point, thermal or spin–orbit terms, and none is a barrier."], "members": [{"member": "F", "note": "Bonds cut: 5 Ti–N. It had 1 of its 1 ligand already.", "r²SCAN+rVV10": 7.77, "RPBE": 6.9, "rev-vdW-DF2": 8.04}, {"member": "Cl", "note": "Bonds cut: 5 Ti–N. It had 1 of its 1 ligand already.", "r²SCAN+rVV10": 7.82, "RPBE": 6.9, "rev-vdW-DF2": 8.17}, {"member": "Br", "note": "Bonds cut: 5 Ti–N. It had 1 of its 1 ligand already.", "r²SCAN+rVV10": 7.88, "RPBE": 6.93, "rev-vdW-DF2": 8.24}, {"member": "I", "note": "Bonds cut: 5 Ti–N. It had 1 of its 1 ligand already.", "r²SCAN+rVV10": 8.0, "RPBE": 7.0, "rev-vdW-DF2": 8.37}], "agreement": {"margin": 0.03, "all methods": {"on_each_member's_sign": {"agree": 4, "disagree": 0}, "on_each_pair's_order": {"agree": 3, "disagree": 0, "too_close_to_tell": 3}}, "RPBE against r²SCAN+rVV10": {"on_each_member's_sign": {"agree": 4, "disagree": 0}, "on_each_pair's_order": {"agree": 3, "disagree": 0, "too_close_to_tell": 3}, "mean_difference": -0.935, "mean_absolute_difference_as_percent_of_the_mean_size": 11.9, "mean_absolute_difference_in_changes_between_members_as_percent_of_their_mean_size": 56.0}, "rev-vdW-DF2 against r²SCAN+rVV10": {"on_each_member's_sign": {"agree": 4, "disagree": 0}, "on_each_pair's_order": {"agree": 6, "disagree": 0}, "mean_difference": 0.337, "mean_absolute_difference_as_percent_of_the_mean_size": 4.3, "mean_absolute_difference_in_changes_between_members_as_percent_of_their_mean_size": 41.3}}}]}